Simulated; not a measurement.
{"subject": "a clean grain boundary", "material": "TaN (WC type)", "boundary": "(41-51) twin boundary", "method": "Plane-wave PAW DFT in our DFT code, at 0 K, without vibrations or spin–orbit coupling. The cell is a periodic bicrystal of 96 atoms, with two equivalent boundaries about 14 Å apart. r²SCAN relaxed its atoms (to 0.01 eV/Å, from a shaken start in place of the program's test for saddles) and its third vector, with the other two held at r²SCAN's bulk lattice. The boundary's energy is the bicrystal's excess over the perfect crystal, on the same k-points in the plane. The work of separation is the energy to part one boundary into two faces in the same repeat, so it has no plastic work and no larger reconstruction. The faces are as the cut leaves them, and may keep part of the boundary. r²SCAN relaxed the faces on a coarser mesh, and their energy is on the bicrystal's. The values in PBEsol and RPBE are single points on r²SCAN's structures, scaled evenly to each method's own bulk volume. The bicrystal's mesh has 88 k-points, a Gaussian smearing of 0.15 eV is extrapolated to none, and the smooth cutoff's middle is 510 eV in r²SCAN, 480 eV in PBEsol and 480 eV in RPBE. The search for lower electronic states was on for these energies.", "search": "Potentials only proposed the structures. 2,911 trials, many with annealing, varied the grains' slide and the boundary's number of atoms, in repeats of up to 2 coincidence cells, at the crystal's own composition. Most ran on the learned potential NEP89, and the learned potential PET-MAD ranked the best. The first two searches, which were independent, did not end on the same energy. r²SCAN relaxed 5 candidates, and this is the lowest that ended soundly, or the simplest within 0.003 J/m² plus 0.7% of it. The cut is the weakest that the potential found among 70 flat and wavy ones.", "lab_check": "Our energies of conducting compounds' boundaries have no lab check, as we found no usable measurement.", "our_tests": "These are of samples from all our crystals. Of 62 boundaries searched again, about three times as long and from other seeds, 4 fell by 3 to 5% in energy and no other by over 1%. In 30, grains 1.7 times as thick changed the energy by 1.3% on average (at most 6.5%), and the excess volume by 0.03 Å (10% of its mean). Relaxing 13 again, with no symmetry and the program's own tolerances and test for saddles, left 12 within 0.5%, while one grain of the other transformed. On six, VASP's r²SCAN was within 3% of our DFT code's in the work of separation, and in the energy within 4%, or 0.003 J/m² for a twin of 0.02.", "doubts": ["Its work of separation is an upper bound, as a larger repeat or a further search may find a weaker cut.", "Some of these results are doubtful; see the notes after them."], "geometry": {"relation": "The upper grain is the lower one turned by 180° about the boundary's normal.", "disorientation_deg": 31, "lower_grain's_directions": {"x": "[-12-1-3]"}, "r²SCAN_lattice_constants_A": [2.937, 2.937, 2.885], "in_series": ["twins by 180° about the boundary's normal"]}, "boundary_energy_J_m2": {"r²SCAN": 3.112, "PBEsol": 3.1, "RPBE": 2.69}, "work_of_separation_J_m2": {"r²SCAN": 3.23, "PBEsol": 3.35, "RPBE": 2.32}, "agreement": "The methods agree on the sign of the boundary's energy, and span 14% of r²SCAN's value. The methods agree on the sign of the work of separation, and span 32% of r²SCAN's value.", "r²SCAN_plain_faces": {"about": "r²SCAN relaxed the perfect crystal's slab, 14 Å thick or more and in its smallest repeat, at the flat cut on this plane that the potential found weakest. Where the grains' planes differ, it's the mean of their two slabs. The work to those faces is the work of that cleaving less the boundary's energy.", "work_of_cleaving_the_perfect_crystal_J_m2": 6.43, "work_of_separation_to_those_faces_J_m2": 3.31}, "r²SCAN_form": {"about": "A bond joins unlike atoms within 2.78 Å, so any between like atoms go uncounted. An atom is disturbed if its nearest shells, of twelve or more atoms, lie, as a root mean square, over a tenth of the shortest bond from their places in either grain. A hole's radius is the distance from its middle to the nearest nucleus. Counts are for one boundary.", "excess_volume_A3_per_A2": 0.51, "repeat_in_coincidence_cells": 1, "repeat's_area_A2": 39.5, "the_boundary's_plane_is": "no mirror or glide plane", "disturbed_atoms_per_nm2": 50.6, "net_bonds_missing_per_nm2": 15.2, "bonds_cut_in_separation_per_nm2": 20.2, "shortest_distances_A": {"bicrystal": {"N–N": 2.7, "N–Ta": 1.98, "Ta–Ta": 2.7}, "bulk": {"N–N": 2.88, "N–Ta": 2.23, "Ta–Ta": 2.88}}, "roomiest_hole's_radius_A": {"bicrystal": 2.16, "bulk": 1.84}}, "r²SCAN_sites": {"about": "The 12 most disturbed of the boundary's unlike sites, and then the bulk's.", "columns": ["element", "height_over_the_boundary_A", "in_each_repeat", "bonds", "shortest_bond_A", "mean_bond_A", "voronoi_volume_A3", "bader_charge_e"], "rows": [["Ta", -0.2, 1, 4, 1.98, 2.12, 12.7, 1.48], ["N", 0.3, 1, 5, 2.06, 2.18, 11.9, -1.66], ["Ta", 1.16, 1, 5, 2.14, 2.21, 12.1, 1.49], ["N", -0.88, 1, 5, 2.14, 2.18, 11.9, -1.66], ["Ta", -0.34, 1, 5, 2.19, 2.3, 14.1, 1.44], ["N", 0.87, 1, 5, 2.15, 2.26, 13.1, -1.62], ["N", 1.59, 1, 5, 1.98, 2.11, 10.6, -1.73], ["N", 1.89, 1, 5, 2.18, 2.25, 12.7, -1.68], ["Ta", -1.38, 1, 6, 2.22, 2.32, 12.7, 1.61], ["Ta", -1.17, 1, 5, 2.08, 2.16, 11.2, 1.53], ["N", 2.56, 1, 5, 2.14, 2.17, 12.3, -1.67], ["Ta", 1.58, 1, 6, 2.06, 2.19, 10.8, 1.98], ["Ta", "bulk", null, 6, 2.23, 2.23, 10.8, 1.66], ["N", "bulk", null, 6, 2.23, 2.23, 10.8, -1.66]]}, "r²SCAN_other_forms": [{"repeat_in_coincidence_cells": 2, "boundary_energy_J_m2": 3.281, "excess_volume_A3_per_A2": 0.51}, {"repeat_in_coincidence_cells": 2, "boundary_energy_J_m2": 3.313, "excess_volume_A3_per_A2": 0.59}], "r²SCAN_structure": {"about": "The relaxed bicrystal, in Cartesian Å. One boundary lies at z = 13.59, and the other at about 0.", "cell": [[4.116, 0.0, 0.0], [1.194, 9.603, 0.0], [0.0, 0.0, 27.187]], "atoms": ["N 1.71 8.68 0.30", "N 2.47 0.85 0.87", "Ta 3.74 8.33 1.16", "Ta 0.43 0.70 1.58", "N 0.44 2.83 1.59", "N 2.45 4.86 1.89", "Ta 2.50 2.66 2.20", "N 4.53 6.91 2.56", "Ta 4.53 4.71 2.65", "N 2.57 8.86 3.02", "Ta 2.49 6.63 3.22", "N 3.47 1.24 3.55", "Ta 4.62 8.63 3.84", "N 1.46 3.23 4.07", "Ta 1.41 1.01 4.36", "N 3.53 5.22 4.60", "Ta 3.51 3.01 4.89", "N 1.52 7.19 5.18", "Ta 1.48 4.99 5.42", "N 3.61 9.18 5.74", "Ta 3.57 6.96 5.99", "N 0.40 1.55 6.27", "Ta 1.55 8.95 6.55", "N 2.49 3.54 6.80", "Ta 2.46 1.33 7.10", "N 4.58 5.52 7.34", "Ta 0.43 3.31 7.61", "N 2.57 7.52 7.91", "Ta 2.52 5.30 8.15", "N 4.67 9.49 8.48", "Ta 4.62 7.29 8.72", "N 1.44 1.86 9.00", "Ta 2.61 9.26 9.32", "N 3.53 3.84 9.51", "Ta 3.50 1.65 9.81", "N 1.50 5.85 10.05", "Ta 1.48 3.64 10.32", "N 3.64 7.82 10.67", "Ta 3.55 5.59 10.85", "N 0.43 0.16 11.28", "Ta 1.57 7.58 11.45", "N 2.45 2.22 11.71", "Ta 3.70 9.59 12.21", "N 4.57 4.17 12.25", "Ta 0.45 2.02 12.42", "N 2.56 6.08 12.71", "Ta 2.42 3.96 13.25", "Ta 4.58 5.99 13.39", "N 3.60 0.92 13.90", "N 2.84 8.75 14.46", "Ta 1.57 1.28 14.76", "Ta 4.88 8.90 15.17", "N 4.87 6.78 15.18", "N 2.86 4.75 15.48", "Ta 2.81 6.94 15.79", "N 0.78 2.70 16.15", "Ta 0.78 4.89 16.24", "N 2.74 0.75 16.62", "Ta 2.82 2.97 16.81", "N 1.84 8.36 17.15", "Ta 0.69 0.97 17.44", "N 3.85 6.37 17.66", "Ta 3.90 8.59 17.96", "N 1.78 4.39 18.20", "Ta 1.80 6.60 18.48", "N 3.79 2.41 18.78", "Ta 3.83 4.62 19.01", "N 1.70 0.43 19.34", "Ta 1.74 2.64 19.58", "N 4.91 8.05 19.87", "Ta 3.76 0.66 20.15", "N 2.82 6.06 20.39", "Ta 2.85 8.28 20.69", "N 0.73 4.08 20.93", "Ta 4.88 6.29 21.20", "N 2.74 2.09 21.51", "Ta 2.79 4.30 21.74", "N 0.64 0.11 22.07", "Ta 0.69 2.31 22.32", "N 3.87 7.74 22.59", "Ta 2.70 0.35 22.92", "N 1.78 5.76 23.10", "Ta 1.81 7.96 23.40", "N 3.81 3.76 23.64", "Ta 3.83 5.97 23.91", "N 1.67 1.78 24.26", "Ta 1.76 4.01 24.44", "N 4.88 9.44 24.88", "Ta 3.74 2.03 25.05", "N 2.86 7.38 25.30", "Ta 1.61 0.02 25.81", "N 0.74 5.44 25.84", "Ta 4.86 7.58 26.01", "N 2.75 3.52 26.31", "Ta 2.89 5.64 26.85", "Ta 0.73 3.61 26.98"]}, "notes_on_the_results": {"doubts": ["Few or none of the search's random starts led straight to this form, so a lower one may well exist.", "In r²SCAN the cleaved cell is spin-polarised."]}, "run_times": ["search for the boundary's low forms, on the learned potential NEP89 (in LAMMPS) and the learned potential PET-MAD, 4 runs: 983 to 1,298 s each on 16 vCPUs (AMD EPYC, Intel Xeon).", "r²SCAN relaxation of the bulk, in our DFT code (2 atoms): 33 s on 16 vCPUs (AMD EPYC).", "r²SCAN relaxation of one form of the boundary, with single points of it and of the perfect crystal, in our DFT code, 3 runs (92 to 96 atoms): 1,027 to 1,729 s each on 16 vCPUs (AMD EPYC, AMD EPYC 9755, Intel Xeon 6975P-C).", "r²SCAN relaxation of one form of the boundary, with single points of it and of the perfect crystal, in our DFT code, 2 runs (176 to 180 atoms): 1,237 to 2,450 s each on 32 vCPUs (AMD EPYC, AMD EPYC 9755).", "r²SCAN single points of the bicrystal and the perfect crystal, in our DFT code, in which at least one calculation stopped for want of memory: 378 s on 16 vCPUs (AMD EPYC).", "r²SCAN single points of the bicrystal and the perfect crystal, in our DFT code (96 atoms): 1,211 s on 32 vCPUs (AMD EPYC).", "search for the weakest cut, on the learned potential PET-MAD (96 atoms): 124 s on 16 vCPUs (AMD EPYC).", "r²SCAN relaxation and single point of the cleaved cell, in our DFT code (96 atoms): 4,994 s on 32 vCPUs (Intel Xeon).", "PBEsol relaxation of the bulk, in our DFT code (2 atoms): 27 s on 16 vCPUs (AMD EPYC).", "PBEsol single points of the bicrystal and the perfect crystal, in our DFT code (96 atoms): 1,813 s on 16 vCPUs (Intel Xeon).", "PBEsol single point of the cleaved cell, in our DFT code (96 atoms): 1,340 s on 32 vCPUs (Intel Xeon).", "RPBE relaxation of the bulk, in our DFT code (2 atoms): 26 s on 16 vCPUs (AMD EPYC).", "RPBE single points of the bicrystal and the perfect crystal, in our DFT code (96 atoms): 2,499 s on 16 vCPUs (Intel Xeon).", "RPBE single point of the cleaved cell, in our DFT code (96 atoms): 3,287 s on 32 vCPUs (Intel Xeon).", "r²SCAN single points of the bicrystal and the perfect crystal, in our DFT code, in which at least one calculation stopped for want of memory, 2 runs: 2,039 to 10,611 s each on 32 vCPUs (Intel Xeon).", "r²SCAN single points of the bicrystal and the perfect crystal, in our DFT code, 2 runs (176 to 180 atoms): 190 to 374 s each on one H100.", "search for the perfect crystal's weakest flat cut, on the learned potential PET-MAD (52 atoms): 26 s on 8 vCPUs (Intel Xeon).", "r²SCAN relaxation and single point of the cleaved cell, in our DFT code (52 atoms): 2,381 s on 16 vCPUs (AMD EPYC)."]}